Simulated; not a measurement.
{"material": "Cmcm NbB(010) on P-4m2 InGaAs₂(112) [zincblende (110)]", "family": "metals on semiconductors and insulators", "design": {"substrate": "InGaAs2", "film": "NbB", "fit": 1}, "method": "One abrupt interface between two stoichiometric slabs in vacuum, at 0 K, with the film strained to the substrate. Indices are on the axes of each space group's standard setting. Each crystal was relaxed beforehand in r²SCAN+rVV10 in VASP. The learned potential PET-MAD ranked its faces and endings, and with D3 chose the arrangement, and but for magnetic metals and some other magnets set the film's thinning and inner displacements and each slab's far face, which DFT holds as they are. r²SCAN+rVV10 in our DFT code (PAW, 480 eV, dipole correction) relaxed up to 6 Å on each side of the interface, and the same atoms of each slab alone, for up to three pairs of endings. The values are those of the pair with the highest work of separation less the cost of its two cuts, which is the potential's less what the bare slabs gain in DFT. Band edges are those of the unstrained bulk crystals in HSE06, plus any spin–orbit shift from r²SCAN in VASP, lined up by the atoms' potentials in each slab's middle, and followed to the interface along any field there.", "check_against_measurements": {"summary": "The barriers were compared with published measurements on 249 pairs, whatever face was measured and with a pair's two barriers related by its measured gap, and were 0.45 eV off for electrons and 0.53 for holes (root mean square), with the largest misses on wide gaps. Their differences between two substrates under one metal beat predicting none, though for electrons only narrowly without the gaps of over 5 eV, but those between two metals on one substrate didn't: they were 0.44 eV off against 0.38, though 70% of those measured at 0.2 eV or more had the right sign. The works were compared with those of 62 pairs, mostly from liquid drops on ceramics or glass and then raised by 28% (the median by which the solid metals' calculated surface energies exceed their liquids' measured surface tensions), and were 0.76 J/m² too high on average, most of all on nitrides, SiC and diamond, and their differences were worse than predicting none (1.04 against 0.54 J/m²). The dipole is unchecked. Where two metals' barriers were calculated to differ by 0.65 eV or more, the measured difference was typically a third of that, so a ranking of metals is the calculation's, and may not hold in real contacts. The 25 electron barriers that were calculated at 0.6 eV or less, with 1.5 eV or more for holes, were 0.5 eV too low on average. About a fifth of the library was added after this comparison: most of its magnets, ordered alloys and semimetals, every crystal of over 24 atoms, and those with Pr, Nd or a noble gas. Eleven electron barriers with those metals, seven of them Cr's, were then 0.77 eV off, or 0.43 without Cr on BN, which was 2.2 eV too low. Three more were stopped unfinished.", "properties": {"electron barrier": {"bar": "missed, with an error in a change of substrate of 0.63 eV, against a bar of 0.40 and 1.31 for predicting no change", "least_change_taken_as_resolved": "0.65 eV"}, "hole barrier": {"bar": "missed, with an error in a change of substrate of 0.80 eV, against a bar of 0.40 and 1.71 for predicting no change", "least_change_taken_as_resolved": "0.8 eV"}}, "failed": {"a barrier's change between two metals on one substrate": "an error of 0.44 eV, against a bar of 0.40 and 0.38 for predicting no change", "work of separation": "an error in a change of 1.04 J/m², against a bar of 0.45 and 0.54 for predicting no change"}}, "known_limit": "Against measurements of liquid metals on crystals with a gap, this method's works of separation did worse than predicting no change. They are those of ideal, clean faces, and can be many times the measured ones, above all on diamond, SiC and nitrides.", "warnings": ["InGaAs₂ is a small ordered cell, which stands for a crystal whose mixed atoms are usually disordered. Its gap and band edges may differ from a random one's by a few tenths of an eV.", "Nothing tests how far the two crystals would react in time, or whether this interface could be grown. Other faces, endings or oxygen contents can give very different values."], "caution": "Some of these results are doubtful; see the notes after them.", "substrate": {"formula": "InGaAs2", "space_group": "P-4m2", "lattice_lengths_A": [4.129, 4.129, 5.929], "face": "(112)", "cells_in_the_ending": 1, "outer_planes_before_relaxing": "InGaAs₂, InGaAs₂ at 2.2 Å", "on_the_relaxed_bare_face": "each element's outermost atom lies at a depth of 0.0 Å for As, 0.7 Å for In and 0.8 Å for Ga", "hse06_gap_eV": 0.56, "r2scan_rvv10_gap_without_spin_orbit_coupling_eV": 0.33, "spin_orbit_coupling_included": true, "bare_ionisation_energy_eV": 5.04, "bare_electron_affinity_eV": 4.49}, "film": {"formula": "NbB", "space_group": "Cmcm", "lattice_lengths_A": [3.292, 8.725, 3.164], "face": "(010)", "cells_in_the_ending": 1, "outer_planes_before_relaxing": "Nb, B at 0.8 Å, B at 1.8 Å, Nb at 2.5 Å", "on_the_relaxed_bare_face": "each element's outermost atom lies at a depth of 0.0 Å for Nb and 0.7 Å for B", "note": "The lattice lengths are the unstrained crystal's, and the bare levels the strained film's.", "bare_work_function_eV": 3.94}, "fit": "9 cells of NbB(010) on 2 of InGaAs₂(112), with [100] along [20-1], in 97.2 Å² and 196 atoms; the film is strained by +3.0% and +0.6% in the plane and −0.7% along its normal", "values": {"electron_barrier_eV": 0.17, "hole_barrier_eV": 0.39, "work_of_separation_J_per_m2": 2.93, "shortest_distance_across_A": 2.43, "interface_dipole_eV": -0.71}, "standard_errors": {"electron_barrier_eV": 0.2, "hole_barrier_eV": 0.2, "interface_dipole_eV": 0.2}, "definitions": {"electron_barrier_eV": "The substrate's conduction edge less the Fermi level.", "hole_barrier_eV": "The Fermi level less the substrate's valence edge.", "work_of_separation_J_per_m2": "The energy to part the interface into two relaxed slabs, with the film still strained.", "shortest_distance_across_A": "The shortest distance between an atom of the substrate and one of the film.", "interface_dipole_eV": "How far joining raises the film's levels against the substrate's, from where a common vacuum level puts them.", "standard_errors": "Rough allowances for tied endings, a field in a slab, charge in r²SCAN's bands or a semimetal's gap on the k-mesh. They aren't statistical, and leave out the method's own error."}, "search": ["the learned potential PET-MAD, with D3's dispersion, relaxed 32 placings, and has a work of separation of 2.68 J/m² for this one", "InGaAs₂ ends, before relaxing and in one cell of its face, in InGaAs₂, InGaAs₂ at 2.2 Å", "NbB ends, before relaxing and in one cell of its face, in Nb, B at 0.8 Å, B at 1.8 Å, Nb at 2.5 Å", "InGaAs₂'s indices are on its ordered cell's axes, and its (112) is the (110) face of its parent zincblende"], "other_endings": [], "bonding": "shortest distance across 2.43 Å (B–As, the film's atom first); contacts within 1.17 times their covalent radii and 0.7 Å of both atoms' shortest: Nb–As 14.4 per nm² at 2.66–2.93 Å, Nb–Ga 6.2 per nm² at 2.71–2.99 Å, Nb–In 7.2 per nm² at 2.79–3.35 Å", "structure": {"cell_A": [[5.839, 8.321, 0.0], [-5.839, 8.321, 0.0], [0.0, 0.0, 48.0]], "symbols": "As In Ga As As In Ga As As In Ga As As In Ga As As In Ga As As In Ga As As In Ga As As In Ga As As In Ga As As In Ga As As In Ga As As In Ga As As In Ga As As In Ga As As In Ga As As In Ga As As In Ga As As In Ga As As In Ga As As In Ga As As In Ga As As In Ga As Nb B B Nb Nb B B Nb Nb B B Nb Nb B B Nb Nb B B Nb Nb B B Nb Nb B B Nb Nb B B Nb Nb B B Nb Nb B B Nb Nb B B Nb Nb B B Nb Nb B B Nb Nb B B Nb Nb B B Nb Nb B B Nb Nb B B Nb Nb B B Nb Nb B B Nb Nb B B Nb Nb B B Nb Nb B B Nb Nb B B Nb Nb B B Nb Nb B B Nb Nb B B Nb Nb B B Nb", "substrate_atoms": 88, "positions_from_the_learned_potential_A": [[-1.53, 10.0, 6.89], [-0.41, 3.92, 7.63], [5.42, 8.0, 7.7], [4.08, 6.08, 7.05], [1.47, 7.96, 9.23], [-2.9, 10.12, 9.16], [2.93, 5.97, 9.24], [1.48, 3.97, 9.4], [-1.47, 14.24, 11.28], [-0.02, 8.09, 11.4], [-0.02, 3.9, 11.4], [-1.51, 10.24, 11.42], [1.46, 3.85, 13.37], [2.92, 6.02, 13.46], [-2.92, 10.18, 13.46], [1.46, 8.18, 13.54], [-1.46, 10.13, 15.45], [-0.0, 12.29, 15.54], [-0.0, 8.13, 15.54], [-1.46, 14.46, 15.62], [1.46, 8.08, 17.53], [-2.92, 10.24, 17.62], [2.92, 6.08, 17.62], [1.46, 4.09, 17.7], [-1.46, 14.35, 19.61], [0.0, 8.19, 19.7], [-0.0, 12.35, 19.7], [-1.46, 10.36, 19.78], [1.46, 3.98, 21.69], [2.92, 6.15, 21.78], [-2.92, 10.31, 21.78], [1.46, 8.31, 21.86], [-1.49, 10.2, 23.82], [0.05, 4.11, 23.87], [-0.06, 8.22, 23.81], [-1.36, 14.58, 23.88], [1.59, 8.13, 25.67], [-2.83, 10.22, 26.1], [3.09, 6.15, 25.87], [1.65, 4.17, 25.94], [3.77, 6.08, 28.42], [0.05, 0.9, 28.06], [0.21, 4.45, 27.9], [-1.52, 9.77, 28.54], [4.31, 10.0, 6.89], [-0.41, 12.24, 7.63], [-0.42, 8.0, 7.7], [-1.76, 6.08, 7.05], [-4.37, 7.96, 9.23], [2.94, 10.12, 9.16], [-2.91, 5.97, 9.24], [1.48, 12.29, 9.4], [-1.47, 5.92, 11.28], [-0.02, 16.42, 11.4], [-0.02, 12.22, 11.4], [4.33, 10.24, 11.42], [1.46, 12.17, 13.37], [-2.92, 6.02, 13.46], [2.92, 10.18, 13.46], [-4.38, 8.18, 13.54], [4.38, 10.13, 15.45], [-0.0, 3.97, 15.54], [-0.0, 16.45, 15.54], [-1.46, 6.13, 15.62], [-4.38, 8.08, 17.53], [2.92, 10.24, 17.62], [-2.92, 6.08, 17.62], [1.46, 12.41, 17.7], [-1.46, 6.03, 19.61], [-0.0, 16.52, 19.7], [-0.0, 4.03, 19.7], [4.38, 10.36, 19.78], [1.46, 12.3, 21.69], [-2.92, 6.15, 21.78], [2.92, 10.31, 21.78], [-4.38, 8.31, 21.86], [4.39, 10.29, 23.79], [-0.03, 12.35, 23.82], [0.0, 16.62, 23.83], [-1.51, 6.23, 23.97], [-4.56, 8.2, 25.92], [2.85, 10.43, 25.9], [-3.1, 6.2, 25.89], [1.3, 12.54, 26.05], [-1.78, 5.93, 27.88], [0.86, 7.54, 28.05], [0.69, 12.71, 28.47], [3.2, 10.67, 28.62], [-1.69, 3.77, 41.11], [4.47, 9.78, 40.4], [3.17, 10.7, 39.42], [-0.4, 2.84, 38.69], [3.17, 10.71, 36.86], [3.49, 8.39, 36.14], [-1.7, 3.77, 35.1], [4.46, 9.78, 34.37], [-1.7, 3.77, 32.55], [4.46, 9.77, 31.8], [3.18, 10.71, 30.9], [3.49, 8.35, 30.04], [2.2, 9.32, 41.11], [2.52, 7.0, 40.4], [1.22, 7.93, 39.42], [3.49, 8.39, 38.69], [1.22, 7.93, 36.86], [1.55, 5.62, 36.14], [2.2, 9.32, 35.1], [2.52, 7.01, 34.38], [2.19, 9.32, 32.53], [2.51, 7.01, 31.8], [1.22, 7.92, 30.84], [1.6, 5.58, 30.07], [0.25, 6.54, 41.11], [0.57, 4.23, 40.4], [-0.72, 5.16, 39.42], [1.55, 5.62, 38.69], [-0.72, 5.16, 36.86], [-0.4, 2.85, 36.14], [0.25, 6.54, 35.1], [0.58, 4.24, 34.38], [0.25, 6.55, 32.55], [0.58, 4.23, 31.83], [-0.7, 5.16, 30.88], [-0.36, 2.88, 30.06], [0.9, 1.92, 41.11], [-4.62, 7.93, 40.4], [-0.07, 0.53, 39.42], [-3.64, 9.32, 38.69], [-0.08, 0.54, 36.86], [0.25, 14.87, 36.14], [0.9, 1.92, 35.1], [-4.62, 7.93, 34.37], [0.89, 1.92, 32.56], [-4.63, 7.93, 31.8], [-0.1, 0.53, 30.86], [0.2, 14.87, 30.04], [4.79, 7.47, 41.11], [-0.72, 13.47, 40.4], [3.82, 6.08, 39.42], [0.25, 14.86, 38.69], [3.82, 6.08, 36.86], [-1.7, 12.09, 36.14], [4.79, 7.47, 35.1], [-0.72, 13.48, 34.38], [4.79, 7.47, 32.56], [-0.72, 13.47, 31.78], [3.82, 6.07, 30.92], [-1.69, 12.11, 30.01], [2.85, 4.69, 41.11], [-2.67, 10.7, 40.4], [1.87, 3.31, 39.42], [-1.7, 12.09, 38.69], [1.87, 3.31, 36.86], [-3.64, 9.32, 36.14], [2.84, 4.69, 35.1], [-2.67, 10.7, 34.38], [2.86, 4.69, 32.56], [-2.66, 10.72, 31.81], [1.9, 3.31, 30.86], [-3.63, 9.34, 30.1], [1.55, 13.94, 41.11], [1.87, 11.63, 40.4], [0.57, 12.55, 39.42], [-2.99, 4.69, 38.69], [0.57, 12.55, 36.86], [0.9, 10.24, 36.14], [1.55, 13.94, 35.1], [1.87, 11.63, 34.37], [1.54, 13.93, 32.53], [1.87, 11.63, 31.76], [0.58, 12.54, 30.82], [0.87, 10.24, 30.0], [-0.4, 11.17, 41.11], [-0.07, 8.85, 40.4], [-1.37, 9.78, 39.42], [0.9, 10.24, 38.69], [-1.37, 9.78, 36.86], [-1.05, 7.47, 36.14], [-0.4, 11.17, 35.1], [-0.07, 8.86, 34.37], [-0.39, 11.17, 32.53], [-0.07, 8.85, 31.78], [-1.37, 9.78, 30.9], [-1.13, 7.45, 30.03], [-2.34, 8.39, 41.11], [-2.02, 6.08, 40.4], [-3.32, 7.0, 39.42], [-1.05, 7.47, 38.69], [-3.32, 7.01, 36.86], [-3.0, 4.7, 36.14], [-2.35, 8.39, 35.1], [-2.02, 6.08, 34.37], [-2.35, 8.4, 32.55], [-2.03, 6.08, 31.81], [-3.35, 7.02, 30.83], [-2.92, 4.74, 29.99]], "relaxed_positions_A": [[-1.53, 10.0, 6.89], [-0.41, 3.92, 7.63], [5.42, 8.0, 7.7], [4.08, 6.08, 7.05], [1.47, 7.96, 9.23], [-2.9, 10.12, 9.16], [2.93, 5.97, 9.24], [1.48, 3.97, 9.4], [-1.47, 14.24, 11.28], [-0.02, 8.09, 11.4], [-0.02, 3.9, 11.4], [-1.51, 10.24, 11.42], [1.46, 3.85, 13.37], [2.92, 6.02, 13.46], [-2.92, 10.18, 13.46], [1.46, 8.18, 13.54], [-1.46, 10.13, 15.45], [0.0, 12.29, 15.54], [0.0, 8.13, 15.54], [-1.46, 14.46, 15.62], [1.46, 8.08, 17.53], [-2.92, 10.24, 17.62], [2.92, 6.08, 17.62], [1.46, 4.09, 17.7], [-1.46, 14.35, 19.61], [0.0, 8.19, 19.7], [0.0, 12.35, 19.7], [-1.46, 10.36, 19.78], [1.46, 3.98, 21.69], [2.92, 6.15, 21.78], [-2.92, 10.31, 21.78], [1.46, 8.31, 21.86], [-1.48, 10.18, 23.78], [0.06, 4.1, 23.9], [-0.04, 8.19, 23.83], [-1.38, 14.58, 23.87], [1.59, 8.15, 25.7], [-2.79, 10.21, 26.06], [3.1, 6.16, 25.89], [1.65, 4.15, 25.97], [3.76, 6.07, 28.42], [0.24, 0.57, 28.19], [0.21, 4.51, 27.95], [-1.56, 9.84, 28.49], [4.31, 10.0, 6.89], [-0.41, 12.24, 7.63], [-0.42, 8.0, 7.7], [-1.76, 6.08, 7.05], [-4.37, 7.96, 9.23], [2.94, 10.12, 9.16], [-2.91, 5.97, 9.24], [1.48, 12.29, 9.4], [-1.47, 5.92, 11.28], [-0.02, 16.42, 11.4], [-0.02, 12.22, 11.4], [4.33, 10.24, 11.42], [1.46, 12.17, 13.37], [-2.92, 6.02, 13.46], [2.92, 10.18, 13.46], [-4.38, 8.18, 13.54], [4.38, 10.13, 15.45], [0.0, 3.97, 15.54], [0.0, 16.45, 15.54], [-1.46, 6.13, 15.62], [-4.38, 8.08, 17.53], [2.92, 10.24, 17.62], [-2.92, 6.08, 17.62], [1.46, 12.41, 17.7], [-1.46, 6.03, 19.61], [0.0, 16.52, 19.7], [0.0, 4.03, 19.7], [4.38, 10.36, 19.78], [1.46, 12.3, 21.69], [-2.92, 6.15, 21.78], [2.92, 10.31, 21.78], [-4.38, 8.31, 21.86], [4.36, 10.31, 23.78], [-0.06, 12.35, 23.79], [-0.04, 16.64, 23.79], [-1.51, 6.23, 23.99], [-4.58, 8.25, 25.84], [2.84, 10.47, 25.91], [-3.13, 6.25, 25.9], [1.27, 12.57, 25.99], [-1.83, 5.95, 27.92], [0.82, 7.55, 28.05], [0.73, 12.73, 28.41], [3.3, 10.62, 28.55], [-1.68, 3.77, 41.19], [4.48, 9.77, 40.49], [3.18, 10.7, 39.51], [-0.39, 2.84, 38.77], [3.18, 10.7, 36.95], [3.51, 8.39, 36.22], [-1.68, 3.77, 35.18], [4.48, 9.78, 34.46], [-1.68, 3.77, 32.62], [4.47, 9.77, 31.87], [3.18, 10.7, 30.98], [3.51, 8.37, 30.09], [2.21, 9.31, 41.19], [2.53, 7.0, 40.49], [1.24, 7.93, 39.51], [3.51, 8.39, 38.77], [1.24, 7.93, 36.95], [1.56, 5.62, 36.22], [2.21, 9.32, 35.18], [2.53, 7.0, 34.45], [2.2, 9.32, 32.62], [2.54, 7.01, 31.87], [1.24, 7.93, 30.91], [1.64, 5.61, 30.1], [0.26, 6.54, 41.19], [0.59, 4.23, 40.49], [-0.71, 5.15, 39.51], [1.56, 5.62, 38.77], [-0.71, 5.16, 36.95], [-0.39, 2.84, 36.22], [0.26, 6.54, 35.18], [0.59, 4.23, 34.45], [0.26, 6.55, 32.6], [0.59, 4.23, 31.85], [-0.7, 5.15, 30.9], [-0.37, 2.81, 30.08], [0.91, 1.92, 41.19], [-4.6, 7.93, 40.49], [-0.06, 0.53, 39.51], [-3.63, 9.31, 38.77], [-0.06, 0.53, 36.95], [0.26, 14.86, 36.22], [0.91, 1.92, 35.18], [-4.6, 7.93, 34.45], [0.9, 1.92, 32.62], [-4.61, 7.93, 31.84], [-0.09, 0.52, 30.94], [0.22, 14.85, 30.08], [4.81, 7.46, 41.19], [-0.71, 13.47, 40.49], [3.83, 6.08, 39.51], [0.26, 14.86, 38.77], [3.83, 6.08, 36.95], [-1.68, 12.09, 36.22], [4.8, 7.47, 35.18], [-0.71, 13.48, 34.46], [4.81, 7.47, 32.64], [-0.7, 13.47, 31.85], [3.85, 6.08, 30.99], [-1.68, 12.09, 30.06], [2.86, 4.69, 41.19], [-2.66, 10.7, 40.49], [1.88, 3.3, 39.51], [-1.68, 12.09, 38.77], [1.88, 3.31, 36.95], [-3.63, 9.32, 36.22], [2.86, 4.69, 35.18], [-2.66, 10.7, 34.46], [2.86, 4.69, 32.63], [-2.65, 10.71, 31.88], [1.91, 3.31, 30.9], [-3.6, 9.36, 30.14], [1.56, 13.94, 41.19], [1.89, 11.62, 40.49], [0.59, 12.55, 39.51], [-2.98, 4.69, 38.77], [0.59, 12.55, 36.95], [0.91, 10.24, 36.22], [1.56, 13.94, 35.18], [1.88, 11.63, 34.45], [1.57, 13.93, 32.6], [1.88, 11.62, 31.84], [0.58, 12.53, 30.91], [0.89, 10.25, 30.03], [-0.38, 11.16, 41.19], [-0.06, 8.85, 40.49], [-1.36, 9.78, 39.51], [0.91, 10.24, 38.77], [-1.36, 9.78, 36.95], [-1.04, 7.47, 36.22], [-0.39, 11.16, 35.18], [-0.06, 8.85, 34.46], [-0.38, 11.17, 32.63], [-0.06, 8.85, 31.85], [-1.34, 9.79, 31.0], [-1.12, 7.5, 30.06], [-2.33, 8.39, 41.19], [-2.01, 6.08, 40.49], [-3.31, 7.0, 39.51], [-1.04, 7.46, 38.77], [-3.31, 7.01, 36.95], [-2.98, 4.69, 36.22], [-2.33, 8.39, 35.18], [-2.01, 6.08, 34.45], [-2.34, 8.38, 32.63], [-2.01, 6.08, 31.82], [-3.33, 7.02, 30.89], [-2.95, 4.69, 30.02]], "largest_force_eV_per_A": 0.072}, "notes_on_the_results": {"warnings": ["The Fermi level has reached r²SCAN's own conduction band, whose carriers hold it back, so the barriers are less sure. The edges are read just behind the relaxed atoms.", "The crystals have begun to react or mix, and the values include that. These atoms have lost at least half of their shortest bonds to their own crystal, and are bonded to the other: 2 As of InGaAs₂ (from In to Nb), 1 Ga of InGaAs₂ (from As to Nb) and 1 As of InGaAs₂ (from Ga to Nb)."]}, "run_times": ["structure search with the learned potential PET-MAD and D3 (196 atoms): 465 s on 16 vCPUs (AMD EPYC).", "r²SCAN+rVV10 potentials and edges of a bulk crystal in our DFT code (4 atoms): 6 s on 16 vCPUs (AMD EPYC).", "HSE06 band edges of a bulk crystal in our DFT code (4 atoms): 7 s on 16 vCPUs (AMD EPYC).", "r²SCAN+rVV10 relaxation of a slab in our DFT code, 2 runs (88 to 196 atoms): 124 to 871 s each on 16 vCPUs (AMD EPYC).", "r²SCAN+rVV10 single point of a slab in our DFT code (196 atoms): 314 s on 60 vCPUs (AMD EPYC).", "r²SCAN+rVV10 single point of a slab in our DFT code (88 atoms): 233 s on 16 vCPUs (Intel Xeon).", "r²SCAN+rVV10 relaxation of a slab in our DFT code (108 atoms): 219 s on 16 vCPUs (AMD EPYC).", "r²SCAN+rVV10 single point of a slab in our DFT code (108 atoms): 239 s on 16 vCPUs (AMD EPYC)."]}